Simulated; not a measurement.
{"material": "Pna2₁ CdP₂(100) on I-4 Cu₂ZnSnS₄(100)", "family": "junctions of semiconductors and insulators", "design": {"substrate": "Cu2ZnSnS4", "film": "CdP2", "fit": 1}, "method": "One abrupt interface between two stoichiometric slabs in vacuum, at 0 K, with the film strained to the substrate. Indices are on the axes of each space group's standard setting. Each crystal was relaxed beforehand in r²SCAN+rVV10 in VASP. The learned potential PET-MAD ranked its faces and endings, and with D3 chose the arrangement, and but for magnetic metals and some other magnets set the film's thinning and inner displacements and each slab's far face, which DFT holds as they are. r²SCAN+rVV10 in our DFT code (PAW, 480 eV, dipole correction) relaxed up to 6 Å on each side of the interface, and the same atoms of each slab alone, for up to three pairs of endings. The values are those of the pair with the highest work of separation less the cost of its two cuts, which is the potential's less what the bare slabs gain in DFT. Band edges are those of the unstrained bulk crystals in HSE06, plus any spin–orbit shift from r²SCAN in VASP, lined up by the atoms' potentials in each slab's middle, and followed to the interface along any field there.", "check_against_measurements": {"summary": "The valence offsets were compared with published measurements on 103 pairs, whatever face was measured, and the conduction offsets on 40, many of them derived from measured gaps. They were 0.91 and 0.93 eV off (root mean square). Half of the valence offsets were within 0.38 eV, but 19 missed by over 1 eV, and the worst by 3.9 eV. Sorted afterwards, those with a face that is said to be made neutral by a partly filled plane, or with a warning of a field, did no better than predicting no change, and those with a gap of over 6 eV were about 1.2 eV off. The work and the dipole are unchecked. About a fifth of the library was added after this comparison: most of its magnets, ordered alloys and semimetals, every crystal of over 24 atoms, and those with Pr, Nd or a noble gas.", "properties": {"valence offset": {"bar": "missed, with a mean error in a change of 0.92 eV, against a bar of 0.35 and 1.76 for predicting no change", "least_change_taken_as_resolved": "0.95 eV"}, "conduction offset": {"bar": "missed, with a mean error in a change of 0.70 eV, against a bar of 0.35 and 1.42 for predicting no change", "least_change_taken_as_resolved": "0.95 eV"}}}, "warnings": ["Nothing tests how far the two crystals would react in time, or whether this interface could be grown. Other faces, endings or oxygen contents can give very different values."], "caution": "Some of these results are doubtful; see the notes after them.", "substrate": {"formula": "Cu2ZnSnS4", "space_group": "I-4", "lattice_lengths_A": [5.396, 5.396, 10.769], "face": "(100)", "cells_in_the_ending": 1, "outer_planes_before_relaxing": "S₂, Cu₂ZnSn at 1.4 Å, S₄ at 2.8 Å (the cut goes through a plane of S₄, and leaves it partly filled, with S₂)", "on_the_relaxed_bare_face": "each element's outermost atom lies at a depth of 0.0 Å for S, 1.1 Å for Sn, 1.4 Å for Zn and 1.6 Å for Cu", "hse06_gap_eV": 1.33, "r2scan_rvv10_gap_without_spin_orbit_coupling_eV": 0.49, "spin_orbit_coupling_included": true, "bare_ionisation_energy_eV": 5.69, "bare_electron_affinity_eV": 4.36}, "film": {"formula": "CdP2", "space_group": "Pna2_1", "lattice_lengths_A": [9.919, 5.402, 5.17], "face": "(100)", "cells_in_the_ending": 1, "outer_planes_before_relaxing": "Cd, P at 0.3 Å, P₂ at 1.5 Å, P at 2.7 Å", "on_the_relaxed_bare_face": "each element's outermost atom lies at a depth of 0.0 Å for P and 0.3 Å for Cd", "note": "The lattice lengths are the unstrained crystal's, and the bare levels the strained film's.", "hse06_gap_eV": 2.12, "r2scan_rvv10_gap_without_spin_orbit_coupling_eV": 1.6, "spin_orbit_coupling_included": true, "bare_ionisation_energy_eV": 5.1, "bare_electron_affinity_eV": 2.98}, "fit": "2 cells of CdP₂(100) on 1 of Cu₂ZnSnS₄(100), with [010] along [010], in 58.1 Å² and 120 atoms; the film is strained by +4.2% and −0.1% in the plane and −1.6% along its normal", "values": {"valence_offset_eV": -0.08, "conduction_offset_eV": 0.71, "work_of_separation_J_per_m2": 0.74, "shortest_distance_across_A": 2.14, "interface_dipole_eV": -0.67, "alignment": "between types I and II, as the two valence edges are nearly level"}, "standard_errors": {"work_of_separation_J_per_m2": 0.1, "valence_offset_eV": 0.06, "conduction_offset_eV": 0.06, "interface_dipole_eV": 0.37, "shortest_distance_across_A": 0.02}, "definitions": {"valence_offset_eV": "The film's valence edge less the substrate's.", "conduction_offset_eV": "The film's conduction edge less the substrate's.", "work_of_separation_J_per_m2": "The energy to part the interface into two relaxed slabs, with the film still strained.", "shortest_distance_across_A": "The shortest distance between an atom of the substrate and one of the film.", "interface_dipole_eV": "How far joining raises the film's levels against the substrate's, from where a common vacuum level puts them.", "standard_errors": "Rough allowances for tied endings, a field in a slab, charge in r²SCAN's bands or a semimetal's gap on the k-mesh. They aren't statistical, and leave out the method's own error."}, "search": ["the learned potential PET-MAD, with D3's dispersion, relaxed 64 placings of 2 pairs of endings, and has a work of separation of 0.79 J/m² for this one", "Cu₂ZnSnS₄ ends, before relaxing and in one cell of its face, in S₂, Cu₂ZnSn at 1.4 Å, S₄ at 2.8 Å (the cut goes through a plane of S₄, and leaves it partly filled, with S₂)", "CdP₂ ends, before relaxing and in one cell of its face, in Cd, P at 0.3 Å, P₂ at 1.5 Å, P at 2.7 Å"], "other_endings": ["in the same DFT with Cu₂ZnSnS₄ ending in another arrangement of the same planes, which ranks 0.16 J/m² behind: valence offset +0.04 eV, conduction offset +0.83 eV, dipole −1.40 eV and work of separation 0.55 J/m², with a bare ionisation energy of 6.54 eV for Cu₂ZnSnS₄ and P–Cu nearest across (its joined cell's furthest atom, of Cu, moved 3.40 Å; less sure, for next to no gap in the joined cell, a rearranged joined cell and the start of a reaction or of mixing)", "another pair of endings ties with the first, in this ranking or in the potential's alone, so its values could have come first"], "bonding": "shortest distance across 2.14 Å (P–S, the film's atom first); contacts within 1.17 times their covalent radii and 0.7 Å of both atoms' shortest: P–S 1.7 per nm² at 2.14 Å, Cd–S 1.7 per nm² at 2.41 Å, Cd–Sn 1.7 per nm² at 3.03 Å", "structure": {"cell_A": [[5.396, 0.0, 0.0], [0.0, 10.769, 0.0], [0.0, 0.0, 57.6]], "symbols": "S S Cu Cu Zn Sn S S S S Cu Cu Zn Sn S S S S Cu Cu Zn Sn S S S S Cu Cu Zn Sn S S S S Cu Cu Zn Sn S S S S Cu Cu Zn Sn S S S S Cu Cu Zn Sn S S S S Cu Cu Zn Sn S S S S Cu Cu Zn Sn S S Cd P P P P Cd Cd P P P P Cd Cd P P P P Cd Cd P P P P Cd Cd P P P P Cd Cd P P P P Cd Cd P P P P Cd Cd P P P P Cd", "substrate_atoms": 72, "positions_from_the_learned_potential_A": [[3.37, 6.27, 7.34], [1.84, 4.8, 7.24], [0.35, 10.39, 9.22], [2.26, 3.33, 8.83], [5.39, 5.52, 8.63], [2.12, 8.34, 8.45], [1.5, 1.41, 9.76], [4.07, 4.08, 9.91], [4.01, 9.3, 9.93], [1.25, 6.74, 10.14], [2.71, 5.37, 11.23], [5.34, 8.12, 11.38], [2.77, 10.75, 11.23], [0.04, 2.68, 11.32], [4.07, 6.67, 12.58], [1.29, 9.52, 12.59], [1.46, 4.08, 12.69], [4.01, 1.29, 12.71], [5.4, 0.0, 13.99], [2.7, 2.69, 13.99], [5.4, 5.38, 13.99], [2.7, 8.08, 13.99], [1.39, 1.3, 15.26], [3.97, 4.08, 15.3], [4.13, 9.47, 15.38], [1.31, 6.68, 15.42], [2.7, 5.38, 16.69], [5.4, 8.08, 16.69], [2.7, 0.0, 16.69], [5.4, 2.69, 16.69], [4.09, 6.68, 17.96], [1.27, 9.47, 17.99], [1.43, 4.08, 18.08], [4.0, 1.3, 18.12], [5.4, 0.0, 19.39], [2.7, 2.69, 19.39], [5.4, 5.38, 19.39], [2.7, 8.08, 19.39], [1.39, 1.3, 20.66], [3.97, 4.08, 20.69], [4.13, 9.47, 20.78], [1.31, 6.68, 20.81], [2.7, 5.38, 22.08], [5.4, 8.08, 22.08], [2.7, 0.0, 22.08], [5.4, 2.69, 22.08], [4.09, 6.68, 23.35], [1.27, 9.47, 23.39], [1.43, 4.08, 23.48], [4.0, 1.3, 23.51], [5.4, 0.0, 24.78], [2.7, 2.69, 24.78], [5.4, 5.38, 24.78], [2.7, 8.08, 24.78], [1.36, 1.31, 26.04], [3.97, 4.1, 26.09], [4.15, 9.44, 26.17], [1.3, 6.7, 26.21], [2.79, 5.51, 27.46], [5.31, 7.98, 27.54], [2.64, 10.7, 27.4], [0.01, 2.72, 27.52], [4.03, 6.74, 28.94], [1.43, 9.26, 28.78], [1.47, 4.21, 28.78], [3.83, 1.3, 28.85], [5.31, 10.63, 29.35], [2.99, 3.2, 29.93], [5.37, 5.35, 30.25], [3.07, 8.44, 30.51], [4.67, 3.49, 31.27], [0.99, 7.09, 31.6], [0.7, 7.45, 50.06], [4.26, 9.2, 50.36], [2.91, 8.09, 49.06], [5.24, 5.29, 48.98], [3.72, 6.37, 47.86], [1.9, 4.56, 47.54], [4.59, 7.23, 45.65], [1.02, 9.08, 45.33], [2.57, 8.05, 44.2], [0.15, 5.35, 44.13], [1.69, 6.39, 43.0], [3.52, 4.56, 42.69], [0.82, 7.25, 40.77], [4.38, 9.08, 40.45], [2.85, 8.05, 39.32], [5.27, 5.35, 39.25], [3.72, 6.39, 38.13], [1.89, 4.54, 37.8], [4.62, 7.33, 35.97], [1.0, 9.14, 35.56], [2.57, 8.1, 34.51], [0.17, 5.42, 34.53], [1.82, 6.33, 33.41], [3.57, 4.47, 33.17], [0.7, 2.06, 50.06], [4.26, 3.82, 50.36], [2.91, 2.7, 49.06], [5.24, 10.67, 48.98], [3.72, 0.99, 47.86], [1.9, 9.94, 47.54], [4.59, 1.84, 45.65], [1.02, 3.69, 45.33], [2.57, 2.66, 44.2], [0.15, 10.74, 44.13], [1.69, 1.0, 43.0], [3.52, 9.94, 42.69], [0.82, 1.87, 40.77], [4.38, 3.69, 40.45], [2.85, 2.66, 39.32], [5.27, 10.74, 39.25], [3.72, 1.0, 38.13], [1.89, 9.93, 37.8], [4.57, 1.81, 35.87], [1.0, 3.67, 35.62], [2.51, 2.58, 34.5], [0.19, 0.01, 34.28], [1.61, 1.11, 33.07], [3.47, 10.07, 33.01]], "relaxed_positions_A": [[3.37, 6.27, 7.34], [1.84, 4.8, 7.24], [0.35, 10.39, 9.22], [2.26, 3.33, 8.83], [5.39, 5.52, 8.63], [2.12, 8.34, 8.45], [1.5, 1.41, 9.76], [4.07, 4.08, 9.91], [4.01, 9.3, 9.93], [1.25, 6.74, 10.14], [2.71, 5.37, 11.23], [5.34, 8.12, 11.38], [2.77, 10.75, 11.23], [0.04, 2.68, 11.32], [4.07, 6.67, 12.58], [1.29, 9.52, 12.59], [1.46, 4.08, 12.69], [4.01, 1.29, 12.71], [5.4, 0.0, 13.99], [2.7, 2.69, 13.99], [5.4, 5.38, 13.99], [2.7, 8.08, 13.99], [1.39, 1.3, 15.26], [3.97, 4.08, 15.3], [4.13, 9.47, 15.38], [1.31, 6.68, 15.42], [2.7, 5.38, 16.69], [5.4, 8.08, 16.69], [2.7, 0.0, 16.69], [5.4, 2.69, 16.69], [4.09, 6.68, 17.96], [1.27, 9.47, 17.99], [1.43, 4.08, 18.08], [4.0, 1.3, 18.12], [5.4, 0.0, 19.39], [2.7, 2.69, 19.39], [5.4, 5.38, 19.39], [2.7, 8.08, 19.39], [1.39, 1.3, 20.66], [3.97, 4.08, 20.69], [4.13, 9.47, 20.78], [1.31, 6.68, 20.81], [2.7, 5.38, 22.08], [5.4, 8.08, 22.08], [2.7, 0.0, 22.08], [5.4, 2.69, 22.08], [4.09, 6.68, 23.35], [1.27, 9.47, 23.39], [1.43, 4.08, 23.48], [4.0, 1.3, 23.51], [5.4, 0.0, 24.78], [2.7, 2.69, 24.78], [5.4, 5.38, 24.78], [2.7, 8.08, 24.78], [1.36, 1.31, 26.04], [3.97, 4.1, 26.09], [4.15, 9.44, 26.17], [1.29, 6.71, 26.21], [2.79, 5.52, 27.45], [5.32, 8.01, 27.55], [2.63, 10.7, 27.4], [0.01, 2.72, 27.51], [4.03, 6.74, 28.93], [1.44, 9.27, 28.8], [1.47, 4.22, 28.77], [3.83, 1.3, 28.84], [5.33, 10.64, 29.35], [2.99, 3.19, 29.9], [5.37, 5.35, 30.24], [3.06, 8.42, 30.53], [4.66, 3.49, 31.26], [0.97, 7.08, 31.6], [0.71, 7.46, 50.1], [4.27, 9.21, 50.4], [2.93, 8.1, 49.11], [5.25, 5.3, 49.03], [3.73, 6.39, 47.91], [1.92, 4.57, 47.58], [4.6, 7.24, 45.69], [1.03, 9.09, 45.37], [2.58, 8.06, 44.25], [0.17, 5.37, 44.17], [1.7, 6.4, 43.05], [3.53, 4.57, 42.73], [0.83, 7.27, 40.81], [4.39, 9.09, 40.49], [2.86, 8.06, 39.37], [5.28, 5.37, 39.3], [3.74, 6.4, 38.17], [1.91, 4.56, 37.85], [4.64, 7.32, 35.99], [1.02, 9.15, 35.58], [2.6, 8.1, 34.51], [0.17, 5.41, 34.53], [1.82, 6.33, 33.42], [3.56, 4.45, 33.18], [0.71, 2.08, 50.1], [4.27, 3.83, 50.4], [2.93, 2.71, 49.11], [5.25, 10.69, 49.03], [3.73, 1.0, 47.91], [1.92, 9.96, 47.58], [4.6, 1.86, 45.69], [1.03, 3.7, 45.37], [2.58, 2.68, 44.25], [0.17, 10.75, 44.17], [1.7, 1.02, 43.05], [3.53, 9.96, 42.73], [0.83, 1.88, 40.81], [4.39, 3.71, 40.49], [2.86, 2.68, 39.37], [5.28, 10.75, 39.3], [3.74, 1.01, 38.17], [1.91, 9.94, 37.85], [4.58, 1.81, 35.89], [1.01, 3.68, 35.65], [2.51, 2.56, 34.52], [0.19, 0.0, 34.29], [1.59, 1.13, 33.07], [3.46, 10.11, 33.01]], "largest_force_eV_per_A": 0.048}, "notes_on_the_results": {"known_limit": "Our DFT code often warns that a k-mesh, which is shifted off Γ, lacks the crystal's symmetry. For 107 bulk crystals with that warning, the HSE06 gaps were within 0.1 eV of VASP's. Its effect on the slabs is untested. ", "warnings": ["Cu₂ZnSnS₄'s bare levels, and so the dipole, are those of its partly filled plane, and may be far from a real surface's. So may the line-up, where the crystals hardly bond."]}, "run_times": ["structure search with the learned potential PET-MAD and D3 (120 atoms): 359 s on 16 vCPUs (AMD EPYC).", "r²SCAN+rVV10 potentials and edges of a bulk crystal in our DFT code, 2 runs (8 to 12 atoms): 7 to 14 s each on 16 vCPUs (AMD EPYC).", "HSE06 band edges of a bulk crystal in our DFT code, 2 runs (8 to 12 atoms): 13 to 19 s each on 16 vCPUs (AMD EPYC).", "r²SCAN+rVV10 relaxation of a slab in our DFT code, 5 runs (48 to 120 atoms): 32 to 265 s each on 16 vCPUs (AMD EPYC).", "r²SCAN+rVV10 single point of a slab in our DFT code, 5 runs (48 to 120 atoms): 15 to 153 s each on 16 vCPUs (AMD EPYC, Intel Xeon)."]}